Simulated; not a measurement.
{"formula": "PmSI", "space_group": "R-3m", "property": "effective masses", "method": {"name": "r²SCAN+rVV10 without spin–orbit coupling or phonons, as the bare bands' conductivity masses, averaged over each edge's carriers at 300 K", "program": "Our DFT code and BoltzTraP2 26.3.1", "known_error": "We have no test with 4f electrons in the core, and in our tests against HSE06 with spin–orbit coupling, r²SCAN's mean masses were 8% off for the electrons of 12 semiconductors and 13% off for the holes of nine, which were mostly too light."}, "notes": ["A carrier's mass is the harmonic mean over directions.", "The distance to the next band is the least at one k-point, among the states within 0.1 eV of the edge.", "Spin–orbit coupling on its heavy atoms can change the masses markedly.", "Real 4f levels, which are left out, can lie within the gap, and then take the place of a band edge.", "Coordinates of k are in the reciprocal axes of the conventional cell.", "The remaining notes are on the crystal's structure and ground state.", "Pm is calculated as trivalent, with its 4f electrons held in the core, so their moment and levels are left out. Its PAW file is pslibrary's, regenerated with an added f projector that was set by agreement with VASP.", "The gap in r²SCAN+rVV10 is usually too narrow, but the 4f levels that are left out, above all Pr's and Tb's, can really lie inside a wide gap, and make the real one narrower still.", "With spin–orbit coupling a gap in r²SCAN+rVV10 is usually too narrow, so it needn't be nearer the real one than the gap without.", "The ground state's values with spin–orbit coupling are our DFT code's without it, plus the changes that VASP finds in r²SCAN, since our DFT code can't add it with our PAW files that hold 4f electrons in the core."], "caution": "The crystal's structure or ground state is in some doubt; see the notes after the results.", "structure": {"cell": {"a": 4.586, "c": 32.763}, "sites": [["Pm", "6c", 0, 0, 0.1117], ["S", "6c", 0, 0, 0.1983], ["I", "6c", 0, 0, 0.384]], "relaxed_in": "r²SCAN+rVV10", "starting_structure": "a guess, made by putting other elements into another crystal's structure, and relaxing or resizing it with learned potentials"}, "values": {"electron_mass_mₑ": 1.4, "electron_masses_by_direction_mₑ": {"in the ab plane": 0.98, "along c": 10}, "electron_density_of_states_mass_mₑ": 3.8, "effective_density_of_conduction_states_at_300_K_per_cm3": 1.9e+20, "conduction_bottom_at": "near k = (0.33, 0.33, 0)", "distance_to_the_next_conduction_band_eV": 0.65, "hole_mass_mₑ": 0.9, "hole_masses_by_direction_mₑ": {"in the ab plane": 1.2, "along c": 0.59}, "hole_density_of_states_mass_mₑ": 0.9, "effective_density_of_valence_states_at_300_K_per_cm3": 2.2e+19, "valence_top_at": "Γ", "distance_to_the_next_valence_band_eV": 0.53}, "ground_state": {"method": "r²SCAN+rVV10", "program": "our DFT code", "energy_above_hull_meV_per_atom": 0, "magnetic_order_without_4f_moments": "none"}, "notes_on_the_results": {"notes": ["The remaining notes are on the crystal's structure and ground state.", "The ground state's band edges weren't searched for again with spin–orbit coupling, so its gap with that may be too wide."]}, "run_times": {"this_property": ["Our DFT code, r²SCAN+rVV10 single point with band energies, 2 runs (6 atoms, 50 k-points): 6 s (bands at 1 k-point) and 12 s (bands at 42 k-points) on 4 vCPUs (Intel Xeon).", "Our DFT code, r²SCAN+rVV10 single point with band energies, 4 runs (6 atoms, 50 k-points): from 6 s (bands at 191 k-points) to 9 s (bands at 320 k-points) on 16 vCPUs (Intel Xeon), summing to 27 s.", "BoltzTraP2, band interpolation and Boltzmann transport (6 atoms, 4 bands, 450 irreducible k-points): 5 s on 4 vCPUs (AMD EPYC).", "Together these used 8.7 vCPU-minutes."]}}